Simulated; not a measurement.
{"material": "R-3c InBO₃(10-11) on Cm ScAl₃N₄(010) [wurtzite (11-20)]", "family": "junctions of semiconductors and insulators", "design": {"substrate": "ScAl3N4", "film": "InBO3", "fit": 1}, "method": "One abrupt interface between two stoichiometric slabs in vacuum, at 0 K, with the film strained to the substrate. Indices are on the axes of each space group's standard setting. Each crystal was relaxed beforehand in r²SCAN+rVV10 in VASP. The learned potential PET-MAD ranked its faces and endings, and with D3 chose the arrangement, and but for magnetic metals and some other magnets set the film's thinning and inner displacements and each slab's far face, which DFT holds as they are. r²SCAN+rVV10 in our DFT code (PAW, 480 eV, dipole correction) relaxed up to 6 Å on each side of the interface, and the same atoms of each slab alone, for up to three pairs of endings. The values are those of the pair with the highest work of separation less the cost of its two cuts, which is the potential's less what the bare slabs gain in DFT. Band edges are those of the unstrained bulk crystals in HSE06, plus any spin–orbit shift from r²SCAN in VASP, lined up by the atoms' potentials in each slab's middle, and followed to the interface along any field there.", "check_against_measurements": {"summary": "The valence offsets were compared with published measurements on 103 pairs, whatever face was measured, and the conduction offsets on 40, many of them derived from measured gaps. They were 0.91 and 0.93 eV off (root mean square). Half of the valence offsets were within 0.38 eV, but 19 missed by over 1 eV, and the worst by 3.9 eV. Sorted afterwards, those with a face that is said to be made neutral by a partly filled plane, or with a warning of a field, did no better than predicting no change, and those with a gap of over 6 eV were about 1.2 eV off. The work and the dipole are unchecked. About a fifth of the library was added after this comparison: most of its magnets, ordered alloys and semimetals, every crystal of over 24 atoms, and those with Pr, Nd or a noble gas.", "properties": {"valence offset": {"bar": "missed, with a mean error in a change of 0.92 eV, against a bar of 0.35 and 1.76 for predicting no change", "least_change_taken_as_resolved": "0.95 eV"}, "conduction offset": {"bar": "missed, with a mean error in a change of 0.70 eV, against a bar of 0.35 and 1.42 for predicting no change", "least_change_taken_as_resolved": "0.95 eV"}}}, "known_limit": "Our DFT code often warns that a k-mesh, which is shifted off Γ, lacks the crystal's symmetry. For 107 bulk crystals with that warning, the HSE06 gaps were within 0.1 eV of VASP's. Its effect on the slabs is untested.", "warnings": ["ScAl₃N₄ is a small ordered cell, which stands for a crystal whose mixed atoms are usually disordered. Its gap and band edges may differ from a random one's by a few tenths of an eV.", "Nothing tests how far the two crystals would react in time, or whether this interface could be grown. Other faces, endings or oxygen contents can give very different values."], "caution": "Some of these results are doubtful; see the notes after them.", "substrate": {"formula": "ScAl3N4", "space_group": "Cm", "lattice_lengths_A": [11.554, 3.202, 5.592], "face": "(010)", "cells_in_the_ending": 1, "outer_planes_before_relaxing": "ScAl₃N₄, ScAl₃N₄ at 1.6 Å", "on_the_relaxed_bare_face": "each element's outermost atom lies at a depth of 0.0 Å for Sc, 0.1 Å for N and 0.4 Å for Al", "hse06_gap_eV": 5.04, "r2scan_rvv10_gap_without_spin_orbit_coupling_eV": 4.23, "spin_orbit_coupling_included": false, "bare_ionisation_energy_eV": 6.02, "bare_electron_affinity_eV": 0.98}, "film": {"formula": "InBO3", "space_group": "R-3c", "lattice_lengths_A": [4.84, 4.84, 15.442], "face": "(10-11)", "cells_in_the_ending": 2, "outer_planes_before_relaxing": "InO₂, B₂O₂ at 1.2 Å, In₂O₄ at 2.2 Å", "on_the_relaxed_bare_face": "each element's outermost atom lies at a depth of 0.0 Å for O, 0.5 Å for In and 1.0 Å for B", "note": "The lattice lengths are the unstrained crystal's, and the bare levels the strained film's.", "hse06_gap_eV": 4.76, "r2scan_rvv10_gap_without_spin_orbit_coupling_eV": 3.6, "spin_orbit_coupling_included": true, "bare_ionisation_energy_eV": 8.08, "bare_electron_affinity_eV": 3.32}, "fit": "4 cells of InBO₃(10-11) on 2 of ScAl₃N₄(010), with [1-210] along [101], in 113.1 Å² and 372 atoms; the film is strained by +4.9% and +4.5% in the plane and −2.6% along its normal", "values": {"valence_offset_eV": -1.45, "conduction_offset_eV": -1.73, "work_of_separation_J_per_m2": 2.1, "shortest_distance_across_A": 1.48, "interface_dipole_eV": 0.61, "alignment": "staggered (type II), with the lower conduction edge in InBO₃ and the higher valence edge in ScAl₃N₄"}, "standard_errors": {}, "definitions": {"valence_offset_eV": "The film's valence edge less the substrate's.", "conduction_offset_eV": "The film's conduction edge less the substrate's.", "work_of_separation_J_per_m2": "The energy to part the interface into two relaxed slabs, with the film still strained.", "shortest_distance_across_A": "The shortest distance between an atom of the substrate and one of the film.", "interface_dipole_eV": "How far joining raises the film's levels against the substrate's, from where a common vacuum level puts them."}, "search": ["the learned potential PET-MAD, with D3's dispersion, relaxed 32 placings, and has a work of separation of 2.12 J/m² for this one", "ScAl₃N₄ ends, before relaxing and in one cell of its face, in ScAl₃N₄, ScAl₃N₄ at 1.6 Å", "InBO₃(10-11) is made neutral by a partly filled outer plane, and ends, before relaxing and in 2 cells of its face, in InO₂, B₂O₂ at 1.2 Å, In₂O₄ at 2.2 Å", "ScAl₃N₄'s indices are on its ordered cell's axes, and its (010) is the (11-20) face of its parent wurtzite"], "other_endings": [], "bonding": "shortest distance across 1.48 Å (B–N, the film's atom first); contacts within 1.17 times their covalent radii and 0.7 Å of both atoms' shortest: B–N 1.8 per nm² at 1.48–1.49 Å, O–Al 5.3 per nm² at 1.75–2.08 Å, O–Sc 2.7 per nm² at 1.97–2.43 Å, In–N 3.5 per nm² at 2.07–2.43 Å", "structure": {"cell_A": [[0.0, 10.111, 0.0], [-11.184, 0.0, 0.0], [0.0, 0.0, 50.4]], "symbols": "Sc Al Al Al N N N N Sc Al Al Al N N N N Sc Al Al Al N N N N Sc Al Al Al N N N N Sc Al Al Al N N N N Sc Al Al Al N N N N Sc Al Al Al N N N N Sc Al Al Al N N N N Sc Al Al Al N N N N Sc Al Al Al N N N N Sc Al Al Al N N N N Sc Al Al Al N N N N Sc Al Al Al N N N N Sc Al Al Al N N N N Sc Al Al Al N N N N Sc Al Al Al N N N N Sc Al Al Al N N N N Sc Al Al Al N N N N Sc Al Al Al N N N N Sc Al Al Al N N N N Sc Al Al Al N N N N Sc Al Al Al N N N N Sc Al Al Al N N N N Sc Al Al Al N N N N O O In B O B O O O In In O O B O B O O O In In O O B O B O O O In In O O B O B O O O In In O O B O B O O O In In O O B O B O O O In In O O B O B O O O In In O O B O B O O O In In O O B O B O In O O O O In B O B O O O In In O O B O B O O O In In O O B O B O O O In In O O B O B O O O In In O O B O B O O O In In O O B O B O O O In In O O B O B O O O In In O O B O B O O O In In O O B O B O In O O", "substrate_atoms": 192, "positions_from_the_learned_potential_A": [[-2.88, 4.99, 7.01], [-1.11, 2.71, 7.59], [-2.58, 0.13, 7.46], [-1.18, 7.66, 7.5], [-0.95, 4.47, 7.3], [-2.73, 1.93, 7.38], [-1.04, 9.41, 7.09], [-2.81, 6.93, 7.37], [-5.57, 10.06, 8.69], [-3.72, 7.6, 8.83], [-5.61, 5.1, 8.78], [-3.76, 2.55, 8.83], [-3.59, 9.51, 8.83], [-5.59, 7.06, 8.84], [-3.86, 4.41, 8.71], [-5.59, 2.03, 8.88], [-2.82, 5.04, 10.36], [-0.91, 2.62, 10.47], [-2.75, 0.04, 10.43], [-0.96, 7.6, 10.46], [-0.82, 4.52, 10.43], [-2.77, 2.01, 10.44], [-1.01, 9.48, 10.36], [-2.81, 7.12, 10.45], [-5.59, 10.11, 12.02], [-3.69, 7.68, 12.02], [-5.56, 5.11, 12.02], [-3.73, 2.54, 12.02], [-3.59, 9.58, 12.02], [-5.55, 7.07, 12.02], [-3.83, 4.41, 12.02], [-5.59, 2.08, 12.02], [-2.79, 5.05, 13.62], [-0.89, 2.63, 13.62], [-2.76, 0.05, 13.62], [-0.93, 7.6, 13.62], [-0.8, 4.53, 13.62], [-2.76, 2.01, 13.62], [-1.04, 9.47, 13.62], [-2.79, 7.13, 13.62], [-5.59, 10.11, 15.22], [-3.69, 7.68, 15.22], [-5.56, 5.11, 15.22], [-3.73, 2.54, 15.22], [-3.59, 9.58, 15.22], [-5.55, 7.07, 15.22], [-3.83, 4.41, 15.22], [-5.59, 2.08, 15.22], [-2.79, 5.05, 16.82], [-0.89, 2.63, 16.82], [-2.76, 0.05, 16.82], [-0.93, 7.6, 16.82], [-0.8, 4.53, 16.82], [-2.76, 2.01, 16.82], [-1.04, 9.47, 16.82], [-2.79, 7.13, 16.82], [-5.59, 10.11, 18.42], [-3.69, 7.68, 18.42], [-5.56, 5.11, 18.42], [-3.73, 2.54, 18.42], [-3.59, 9.58, 18.42], [-5.55, 7.07, 18.42], [-3.83, 4.41, 18.42], [-5.59, 2.08, 18.42], [-2.83, 5.03, 20.08], [-0.91, 2.62, 19.97], [-2.79, 0.04, 20.05], [-0.96, 7.6, 19.97], [-0.83, 4.52, 19.97], [-2.78, 2.01, 20.02], [-1.06, 9.47, 20.01], [-2.81, 7.11, 20.0], [-5.65, 0.0, 21.78], [-3.73, 7.64, 21.58], [-5.59, 5.08, 21.74], [-3.79, 2.52, 21.61], [-3.66, 9.55, 21.65], [-5.57, 7.03, 21.61], [-3.85, 4.4, 21.73], [-5.64, 2.08, 21.61], [-2.85, 4.98, 23.38], [-0.99, 2.57, 23.0], [-2.81, 10.1, 23.25], [-0.97, 7.57, 23.03], [-0.91, 4.45, 22.98], [-2.8, 1.95, 23.17], [-1.09, 9.42, 23.14], [-2.78, 7.05, 23.12], [-5.71, 9.97, 25.27], [-3.74, 7.58, 24.64], [-5.48, 5.21, 25.12], [-3.84, 2.41, 24.7], [-3.57, 9.44, 24.98], [-5.44, 6.99, 24.66], [-3.82, 4.3, 25.21], [-5.52, 1.76, 24.64], [-8.47, 4.99, 7.01], [-6.7, 2.71, 7.59], [-8.17, 0.13, 7.46], [-6.78, 7.66, 7.5], [-6.54, 4.47, 7.3], [-8.33, 1.93, 7.38], [-6.63, 9.41, 7.09], [-8.4, 6.93, 7.37], [-11.16, 10.06, 8.69], [-9.32, 7.6, 8.83], [-0.02, 5.1, 8.78], [-9.35, 2.55, 8.83], [-9.18, 9.51, 8.83], [-11.18, 7.06, 8.84], [-9.46, 4.41, 8.71], [-11.18, 2.03, 8.88], [-8.41, 5.04, 10.36], [-6.5, 2.62, 10.47], [-8.34, 0.04, 10.43], [-6.55, 7.6, 10.46], [-6.41, 4.52, 10.43], [-8.36, 2.01, 10.44], [-6.6, 9.48, 10.36], [-8.4, 7.12, 10.45], [-11.18, 10.11, 12.02], [-9.28, 7.68, 12.02], [-11.15, 5.11, 12.02], [-9.32, 2.54, 12.02], [-9.19, 9.58, 12.02], [-11.14, 7.07, 12.02], [-9.43, 4.41, 12.02], [-11.18, 2.08, 12.02], [-8.39, 5.05, 13.62], [-6.48, 2.63, 13.62], [-8.35, 0.05, 13.62], [-6.53, 7.6, 13.62], [-6.39, 4.53, 13.62], [-8.35, 2.01, 13.62], [-6.63, 9.47, 13.62], [-8.39, 7.13, 13.62], [-11.18, 10.11, 15.22], [-9.28, 7.68, 15.22], [-11.15, 5.11, 15.22], [-9.32, 2.54, 15.22], [-9.19, 9.58, 15.22], [-11.14, 7.07, 15.22], [-9.43, 4.41, 15.22], [-11.18, 2.08, 15.22], [-8.39, 5.05, 16.82], [-6.48, 2.63, 16.82], [-8.35, 0.05, 16.82], [-6.53, 7.6, 16.82], [-6.39, 4.53, 16.82], [-8.35, 2.01, 16.82], [-6.63, 9.47, 16.82], [-8.39, 7.13, 16.82], [-11.18, 10.11, 18.42], [-9.28, 7.68, 18.42], [-11.15, 5.11, 18.42], [-9.32, 2.54, 18.42], [-9.19, 9.58, 18.42], [-11.14, 7.07, 18.42], [-9.43, 4.41, 18.42], [-11.18, 2.08, 18.42], [-8.37, 5.04, 20.06], [-6.49, 2.62, 20.02], [-8.32, 0.05, 20.02], [-6.51, 7.6, 20.02], [-6.38, 4.53, 20.06], [-8.35, 2.01, 19.99], [-6.59, 9.48, 20.07], [-8.36, 7.12, 19.95], [-11.16, 10.09, 21.58], [-9.26, 7.66, 21.51], [-11.13, 5.09, 21.52], [-9.31, 2.54, 21.58], [-9.17, 9.57, 21.61], [-11.13, 7.05, 21.5], [-9.38, 4.42, 21.72], [-11.17, 2.04, 21.5], [-8.36, 5.03, 23.44], [-6.49, 2.56, 23.3], [-8.36, 0.0, 23.28], [-6.51, 7.57, 23.24], [-6.36, 4.48, 23.46], [-8.38, 1.98, 23.15], [-6.64, 9.43, 23.43], [-8.35, 7.05, 23.0], [-0.06, 10.03, 24.74], [-9.35, 7.61, 24.47], [-0.08, 5.05, 24.5], [-9.49, 2.54, 24.57], [-9.36, 9.41, 24.73], [-11.13, 6.92, 24.49], [-9.66, 4.35, 24.97], [-0.07, 1.96, 24.49], [-1.85, 1.85, 43.39], [-4.62, 4.21, 42.87], [-2.74, 0.05, 42.87], [-1.22, 2.48, 42.37], [-1.09, 3.89, 42.39], [-5.59, 0.02, 42.24], [-5.75, 1.29, 42.6], [-3.48, 1.0, 41.15], [-9.51, 3.35, 41.45], [-10.62, 0.02, 41.17], [-4.99, 2.66, 41.26], [-0.75, 1.78, 41.25], [-6.26, 4.41, 41.21], [-3.22, 0.12, 40.14], [-3.23, 3.8, 40.32], [-9.04, 2.64, 40.4], [-8.96, 1.23, 40.44], [-0.41, 4.38, 39.43], [-5.91, 1.85, 39.47], [-1.66, 2.56, 39.31], [-7.3, 0.06, 39.41], [-2.87, 0.73, 38.97], [-8.63, 3.29, 39.22], [-0.04, 0.05, 38.31], [-11.17, 1.43, 38.36], [-5.61, 2.58, 38.33], [-5.6, 3.96, 38.36], [-2.59, 3.26, 37.49], [-8.19, 0.73, 37.49], [-9.53, 2.56, 37.34], [-3.93, 0.04, 37.34], [-10.87, 4.39, 37.19], [-5.28, 1.86, 37.19], [-2.25, 2.55, 36.36], [-2.23, 1.16, 36.36], [-7.85, 0.02, 36.36], [-7.83, 3.68, 36.36], [-10.39, 1.87, 35.52], [-4.8, 4.39, 35.52], [-0.56, 0.04, 35.37], [-6.16, 2.56, 35.37], [-1.92, 3.26, 35.22], [-7.52, 0.74, 35.22], [-10.06, 2.58, 34.38], [-10.08, 3.97, 34.38], [-4.47, 0.06, 34.38], [-4.48, 1.45, 34.38], [-1.44, 0.73, 33.55], [-7.03, 3.26, 33.55], [-8.38, 0.04, 33.4], [-2.78, 2.56, 33.4], [-9.72, 1.86, 33.25], [-4.13, 4.39, 33.25], [-1.1, 0.02, 32.42], [-1.08, 3.68, 32.42], [-6.7, 2.55, 32.42], [-6.68, 1.16, 32.42], [-9.24, 4.39, 31.58], [-3.64, 1.87, 31.58], [-10.6, 2.56, 31.43], [-5.0, 0.04, 31.43], [-0.77, 0.74, 31.28], [-6.37, 3.26, 31.28], [-8.96, 0.02, 30.41], [-9.04, 1.41, 30.38], [-3.33, 2.57, 30.45], [-3.34, 3.96, 30.43], [-0.39, 3.34, 29.73], [-5.79, 0.76, 29.63], [-7.31, 2.55, 29.59], [-1.75, 0.05, 29.41], [-8.6, 4.35, 29.28], [-3.04, 1.85, 29.3], [-0.05, 2.72, 28.57], [-0.44, 1.42, 28.21], [-5.61, 10.08, 28.51], [-5.63, 3.64, 28.56], [-7.81, 1.53, 27.9], [-2.83, 4.36, 27.56], [-8.92, 9.88, 27.13], [-4.24, 2.4, 27.66], [-10.71, 3.46, 27.53], [-5.36, 0.58, 27.31], [-7.96, 2.33, 26.8], [-7.47, 3.56, 26.62], [-2.73, 9.51, 26.21], [-2.9, 1.87, 26.16], [-0.95, 2.53, 26.27], [-8.82, 1.67, 25.94], [-1.42, 4.72, 25.69], [-1.85, 6.9, 43.39], [-4.62, 9.26, 42.87], [-2.74, 5.11, 42.87], [-1.21, 7.54, 42.37], [-1.09, 8.95, 42.39], [-5.59, 5.07, 42.24], [-5.75, 6.34, 42.6], [-3.48, 6.05, 41.15], [-9.51, 8.41, 41.45], [-10.62, 5.07, 41.17], [-4.99, 7.71, 41.26], [-0.75, 6.84, 41.25], [-6.26, 9.47, 41.21], [-3.22, 5.18, 40.14], [-3.23, 8.85, 40.32], [-9.04, 7.7, 40.4], [-8.96, 6.28, 40.44], [-0.41, 9.43, 39.43], [-5.91, 6.9, 39.47], [-1.66, 7.62, 39.31], [-7.3, 5.11, 39.41], [-2.86, 5.79, 38.97], [-8.63, 8.35, 39.22], [-0.04, 5.1, 38.31], [-11.17, 6.49, 38.36], [-5.61, 7.63, 38.33], [-5.6, 9.02, 38.36], [-2.59, 8.32, 37.49], [-8.19, 5.79, 37.49], [-9.53, 7.62, 37.34], [-3.93, 5.09, 37.34], [-10.87, 9.45, 37.19], [-5.28, 6.92, 37.19], [-2.25, 7.6, 36.36], [-2.23, 6.21, 36.36], [-7.85, 5.07, 36.36], [-7.83, 8.74, 36.36], [-10.39, 6.92, 35.52], [-4.79, 9.45, 35.52], [-0.56, 5.09, 35.37], [-6.16, 7.62, 35.37], [-1.92, 8.32, 35.22], [-7.52, 5.79, 35.22], [-10.06, 7.64, 34.38], [-10.08, 9.03, 34.38], [-4.47, 5.11, 34.38], [-4.48, 6.5, 34.38], [-1.44, 5.79, 33.55], [-7.03, 8.32, 33.55], [-8.38, 5.09, 33.4], [-2.78, 7.62, 33.4], [-9.72, 6.92, 33.25], [-4.13, 9.45, 33.25], [-1.1, 5.07, 32.42], [-1.08, 8.74, 32.42], [-6.69, 7.6, 32.42], [-6.68, 6.21, 32.42], [-9.24, 9.45, 31.58], [-3.64, 6.92, 31.58], [-10.6, 7.62, 31.43], [-5.0, 5.09, 31.43], [-0.77, 5.79, 31.28], [-6.37, 8.32, 31.28], [-8.97, 5.07, 30.4], [-9.04, 6.47, 30.38], [-3.31, 7.63, 30.46], [-3.29, 9.02, 30.44], [-0.26, 8.46, 29.62], [-5.75, 5.82, 29.49], [-7.32, 7.59, 29.58], [-1.74, 5.11, 29.43], [-8.57, 9.4, 29.3], [-3.02, 6.9, 29.31], [-11.07, 7.78, 28.51], [-0.38, 6.48, 28.22], [-5.64, 5.01, 28.37], [-5.65, 8.69, 28.64], [-7.94, 6.7, 27.83], [-3.11, 9.32, 27.53], [-9.03, 4.89, 27.06], [-4.29, 7.43, 27.69], [-10.42, 8.34, 27.43], [-5.45, 5.61, 27.14], [-7.78, 7.39, 26.65], [-7.28, 8.66, 26.55], [-2.77, 4.65, 26.2], [-2.96, 6.83, 26.13], [-0.92, 7.27, 26.3], [-8.37, 6.68, 25.63], [-1.34, 9.42, 26.1]], "relaxed_positions_A": [[-2.88, 4.99, 7.01], [-1.11, 2.71, 7.59], [-2.58, 0.13, 7.46], [-1.18, 7.66, 7.5], [-0.95, 4.47, 7.3], [-2.73, 1.93, 7.38], [-1.04, 9.41, 7.09], [-2.81, 6.93, 7.37], [-5.57, 10.06, 8.69], [-3.72, 7.6, 8.83], [-5.61, 5.1, 8.78], [-3.76, 2.55, 8.83], [-3.59, 9.51, 8.83], [-5.59, 7.06, 8.84], [-3.86, 4.41, 8.71], [-5.59, 2.03, 8.88], [-2.82, 5.04, 10.36], [-0.91, 2.62, 10.47], [-2.75, 0.04, 10.43], [-0.96, 7.6, 10.46], [-0.82, 4.52, 10.43], [-2.77, 2.01, 10.44], [-1.01, 9.48, 10.36], [-2.81, 7.12, 10.45], [-5.59, 10.11, 12.02], [-3.69, 7.68, 12.02], [-5.56, 5.11, 12.02], [-3.73, 2.54, 12.02], [-3.59, 9.58, 12.02], [-5.55, 7.07, 12.02], [-3.83, 4.41, 12.02], [-5.59, 2.08, 12.02], [-2.79, 5.05, 13.62], [-0.89, 2.63, 13.62], [-2.76, 0.05, 13.62], [-0.93, 7.6, 13.62], [-0.8, 4.53, 13.62], [-2.76, 2.01, 13.62], [-1.04, 9.47, 13.62], [-2.79, 7.13, 13.62], [-5.59, 10.11, 15.22], [-3.69, 7.68, 15.22], [-5.56, 5.11, 15.22], [-3.73, 2.54, 15.22], [-3.59, 9.58, 15.22], [-5.55, 7.07, 15.22], [-3.83, 4.41, 15.22], [-5.59, 2.08, 15.22], [-2.79, 5.05, 16.82], [-0.89, 2.63, 16.82], [-2.76, 0.05, 16.82], [-0.93, 7.6, 16.82], [-0.8, 4.53, 16.82], [-2.76, 2.01, 16.82], [-1.04, 9.47, 16.82], [-2.79, 7.13, 16.82], [-5.59, 10.11, 18.42], [-3.69, 7.68, 18.42], [-5.56, 5.11, 18.42], [-3.73, 2.54, 18.42], [-3.59, 9.58, 18.42], [-5.55, 7.07, 18.42], [-3.83, 4.41, 18.42], [-5.59, 2.08, 18.42], [-2.83, 5.02, 20.08], [-0.91, 2.62, 19.97], [-2.79, 0.04, 20.05], [-0.96, 7.6, 19.97], [-0.82, 4.52, 19.97], [-2.78, 2.02, 20.03], [-1.06, 9.47, 20.02], [-2.81, 7.1, 20.01], [-5.65, -0.01, 21.78], [-3.73, 7.64, 21.59], [-5.59, 5.09, 21.75], [-3.8, 2.53, 21.62], [-3.65, 9.55, 21.66], [-5.57, 7.05, 21.62], [-3.85, 4.4, 21.75], [-5.64, 2.07, 21.63], [-2.86, 4.98, 23.4], [-0.99, 2.57, 22.99], [-2.81, 10.12, 23.26], [-0.98, 7.57, 23.03], [-0.92, 4.46, 22.98], [-2.81, 1.97, 23.18], [-1.09, 9.43, 23.17], [-2.78, 7.05, 23.13], [-5.72, 9.97, 25.28], [-3.74, 7.6, 24.65], [-5.47, 5.21, 25.13], [-3.84, 2.4, 24.72], [-3.57, 9.45, 25.0], [-5.44, 7.0, 24.69], [-3.82, 4.28, 25.24], [-5.52, 1.77, 24.68], [-8.47, 4.99, 7.01], [-6.7, 2.71, 7.59], [-8.17, 0.13, 7.46], [-6.78, 7.66, 7.5], [-6.54, 4.47, 7.3], [-8.33, 1.93, 7.38], [-6.63, 9.41, 7.09], [-8.4, 6.93, 7.37], [-11.16, 10.06, 8.69], [-9.32, 7.6, 8.83], [-0.02, 5.1, 8.78], [-9.35, 2.55, 8.83], [-9.18, 9.51, 8.83], [-11.18, 7.06, 8.84], [-9.46, 4.41, 8.71], [-11.18, 2.03, 8.88], [-8.41, 5.04, 10.36], [-6.5, 2.62, 10.47], [-8.34, 0.04, 10.43], [-6.55, 7.6, 10.46], [-6.41, 4.52, 10.43], [-8.36, 2.01, 10.44], [-6.6, 9.48, 10.36], [-8.4, 7.12, 10.45], [-11.18, 10.11, 12.02], [-9.28, 7.68, 12.02], [-11.15, 5.11, 12.02], [-9.32, 2.54, 12.02], [-9.19, 9.58, 12.02], [-11.14, 7.07, 12.02], [-9.43, 4.41, 12.02], [-11.18, 2.08, 12.02], [-8.39, 5.05, 13.62], [-6.48, 2.63, 13.62], [-8.35, 0.05, 13.62], [-6.53, 7.6, 13.62], [-6.39, 4.53, 13.62], [-8.35, 2.01, 13.62], [-6.63, 9.47, 13.62], [-8.39, 7.13, 13.62], [-11.18, 10.11, 15.22], [-9.28, 7.68, 15.22], [-11.15, 5.11, 15.22], [-9.32, 2.54, 15.22], [-9.19, 9.58, 15.22], [-11.14, 7.07, 15.22], [-9.43, 4.41, 15.22], [-11.18, 2.08, 15.22], [-8.39, 5.05, 16.82], [-6.48, 2.63, 16.82], [-8.35, 0.05, 16.82], [-6.53, 7.6, 16.82], [-6.39, 4.53, 16.82], [-8.35, 2.01, 16.82], [-6.63, 9.47, 16.82], [-8.39, 7.13, 16.82], [-11.18, 10.11, 18.42], [-9.28, 7.68, 18.42], [-11.15, 5.11, 18.42], [-9.32, 2.54, 18.42], [-9.19, 9.58, 18.42], [-11.14, 7.07, 18.42], [-9.43, 4.41, 18.42], [-11.18, 2.08, 18.42], [-8.38, 5.03, 20.07], [-6.48, 2.62, 20.03], [-8.33, 0.06, 20.02], [-6.51, 7.6, 20.02], [-6.38, 4.53, 20.07], [-8.35, 2.02, 20.0], [-6.59, 9.48, 20.07], [-8.36, 7.11, 19.95], [-11.16, 10.08, 21.6], [-9.25, 7.66, 21.51], [-11.13, 5.09, 21.52], [-9.31, 2.54, 21.58], [-9.16, 9.57, 21.62], [-11.13, 7.06, 21.51], [-9.39, 4.42, 21.74], [-11.17, 2.03, 21.51], [-8.36, 5.02, 23.46], [-6.48, 2.55, 23.32], [-8.35, 0.01, 23.29], [-6.51, 7.57, 23.26], [-6.35, 4.48, 23.48], [-8.37, 1.99, 23.17], [-6.63, 9.43, 23.44], [-8.35, 7.04, 23.01], [-0.06, 10.03, 24.77], [-9.35, 7.61, 24.47], [-0.09, 5.05, 24.51], [-9.51, 2.54, 24.57], [-9.34, 9.41, 24.75], [-11.13, 6.93, 24.5], [-9.68, 4.34, 24.99], [-0.07, 1.94, 24.48], [-1.87, 1.83, 43.4], [-4.63, 4.19, 42.87], [-2.76, 0.04, 42.87], [-1.23, 2.46, 42.38], [-1.1, 3.87, 42.39], [-5.61, -0.0, 42.25], [-5.77, 1.27, 42.6], [-3.5, 0.98, 41.16], [-9.53, 3.33, 41.46], [-10.64, -0.0, 41.17], [-5.01, 2.64, 41.27], [-0.77, 1.76, 41.25], [-6.28, 4.39, 41.21], [-3.24, 0.1, 40.14], [-3.25, 3.78, 40.32], [-9.06, 2.63, 40.41], [-8.98, 1.21, 40.44], [-0.43, 4.36, 39.43], [-5.93, 1.83, 39.48], [-1.68, 2.54, 39.31], [-7.32, 0.04, 39.42], [-2.88, 0.71, 38.97], [-8.65, 3.28, 39.22], [-0.06, 0.03, 38.32], [-11.19, 1.42, 38.37], [-5.63, 2.56, 38.34], [-5.61, 3.95, 38.37], [-2.61, 3.24, 37.5], [-8.2, 0.72, 37.5], [-9.55, 2.55, 37.35], [-3.95, 0.02, 37.35], [-10.89, 4.37, 37.2], [-5.3, 1.84, 37.2], [-2.27, 2.53, 36.36], [-2.25, 1.14, 36.37], [-7.87, -0.0, 36.36], [-7.85, 3.67, 36.37], [-10.41, 1.85, 35.53], [-4.81, 4.38, 35.53], [-0.58, 0.02, 35.38], [-6.17, 2.55, 35.38], [-1.94, 3.25, 35.23], [-7.54, 0.72, 35.23], [-10.08, 2.57, 34.39], [-10.1, 3.96, 34.39], [-4.49, 0.04, 34.39], [-4.5, 1.43, 34.39], [-1.46, 0.72, 33.56], [-7.05, 3.24, 33.56], [-8.4, 0.02, 33.41], [-2.8, 2.55, 33.41], [-9.74, 1.84, 33.26], [-4.15, 4.37, 33.26], [-1.12, -0.0, 32.42], [-1.1, 3.67, 32.43], [-6.71, 2.53, 32.42], [-6.69, 1.14, 32.43], [-9.26, 4.38, 31.59], [-3.66, 1.85, 31.59], [-10.62, 2.55, 31.44], [-5.02, 0.02, 31.44], [-0.79, 0.72, 31.29], [-6.38, 3.25, 31.29], [-8.97, 0.01, 30.41], [-9.05, 1.4, 30.4], [-3.35, 2.57, 30.46], [-3.35, 3.96, 30.45], [-0.41, 3.34, 29.75], [-5.82, 0.75, 29.65], [-7.32, 2.55, 29.58], [-1.78, 0.04, 29.38], [-8.62, 4.34, 29.29], [-3.06, 1.84, 29.31], [-0.08, 2.71, 28.59], [-0.45, 1.42, 28.23], [-5.62, 10.07, 28.53], [-5.63, 3.63, 28.58], [-7.81, 1.5, 27.9], [-2.82, 4.34, 27.58], [-8.93, 9.87, 27.11], [-4.25, 2.4, 27.65], [-10.75, 3.48, 27.56], [-5.36, 0.58, 27.34], [-7.99, 2.32, 26.82], [-7.5, 3.56, 26.66], [-2.73, 9.54, 26.24], [-2.9, 1.84, 26.17], [-0.94, 2.52, 26.27], [-8.89, 1.69, 25.98], [-1.43, 4.71, 25.7], [-1.87, 6.88, 43.4], [-4.63, 9.25, 42.87], [-2.76, 5.09, 42.87], [-1.23, 7.52, 42.38], [-1.1, 8.93, 42.39], [-5.61, 5.05, 42.25], [-5.77, 6.33, 42.6], [-3.5, 6.04, 41.16], [-9.53, 8.39, 41.46], [-10.64, 5.05, 41.17], [-5.01, 7.7, 41.27], [-0.77, 6.82, 41.25], [-6.28, 9.45, 41.21], [-3.24, 5.16, 40.14], [-3.25, 8.84, 40.32], [-9.06, 7.68, 40.41], [-8.98, 6.27, 40.44], [-0.43, 9.42, 39.43], [-5.93, 6.89, 39.48], [-1.68, 7.6, 39.31], [-7.32, 5.1, 39.42], [-2.88, 5.77, 38.97], [-8.65, 8.33, 39.22], [-0.06, 5.09, 38.32], [-11.19, 6.47, 38.37], [-5.63, 7.61, 38.34], [-5.61, 9.0, 38.37], [-2.61, 8.3, 37.5], [-8.2, 5.77, 37.5], [-9.55, 7.6, 37.35], [-3.95, 5.07, 37.35], [-10.89, 9.43, 37.2], [-5.3, 6.9, 37.2], [-2.27, 7.58, 36.36], [-2.25, 6.19, 36.37], [-7.87, 5.06, 36.36], [-7.85, 8.72, 36.37], [-10.41, 6.9, 35.53], [-4.81, 9.43, 35.53], [-0.58, 5.07, 35.38], [-6.17, 7.6, 35.38], [-1.94, 8.3, 35.23], [-7.54, 5.77, 35.23], [-10.08, 7.62, 34.39], [-10.09, 9.01, 34.39], [-4.49, 5.09, 34.39], [-4.5, 6.48, 34.39], [-1.46, 5.77, 33.56], [-7.05, 8.3, 33.56], [-8.4, 5.07, 33.41], [-2.8, 7.6, 33.41], [-9.74, 6.9, 33.26], [-4.15, 9.43, 33.26], [-1.12, 5.06, 32.42], [-1.1, 8.72, 32.43], [-6.71, 7.58, 32.42], [-6.69, 6.19, 32.43], [-9.26, 9.43, 31.59], [-3.66, 6.9, 31.59], [-10.62, 7.6, 31.44], [-5.02, 5.07, 31.44], [-0.79, 5.77, 31.29], [-6.38, 8.3, 31.29], [-8.98, 5.06, 30.4], [-9.05, 6.46, 30.4], [-3.33, 7.62, 30.46], [-3.31, 9.01, 30.46], [-0.27, 8.45, 29.64], [-5.79, 5.81, 29.53], [-7.33, 7.59, 29.58], [-1.76, 5.1, 29.42], [-8.59, 9.39, 29.3], [-3.04, 6.89, 29.31], [-11.08, 7.77, 28.53], [-0.38, 6.46, 28.24], [-5.65, 5.0, 28.4], [-5.65, 8.69, 28.67], [-7.96, 6.67, 27.84], [-3.1, 9.34, 27.57], [-9.06, 4.88, 27.07], [-4.29, 7.44, 27.68], [-10.44, 8.34, 27.45], [-5.45, 5.61, 27.17], [-7.79, 7.37, 26.67], [-7.29, 8.64, 26.58], [-2.77, 4.61, 26.22], [-2.96, 6.86, 26.14], [-0.92, 7.29, 26.31], [-8.4, 6.68, 25.66], [-1.34, 9.44, 26.14]], "largest_force_eV_per_A": 0.055}, "notes_on_the_results": {"warnings": ["In the slab of InBO₃, the elements' potentials have shifted from the bulk's by amounts that differ by 0.37 eV, and their mean places its edges.", "InBO₃'s bare levels, and so the dipole, are those of its partly filled plane, and may be far from a real surface's. So may the line-up, where the crystals hardly bond.", "The joined cell has rearranged, moving an atom of O in InBO₃ by 1.6 Å, and another search could end elsewhere.", "The crystals have begun to react or mix, and the values include that. These atoms have lost at least half of their shortest bonds to their own crystal, and are bonded to the other: 2 O of InBO₃ (from B to Al).", "Alone, the slab of InBO₃ has rearranged, moving an atom of O by 2.6 Å. Its bare levels are that slab's, and the work is measured against it."]}, "run_times": ["structure search with the learned potential PET-MAD and D3 (372 atoms): 1,879 s on 16 vCPUs (AMD EPYC).", "r²SCAN+rVV10 potentials and edges of a bulk crystal in our DFT code, 2 runs (8 to 10 atoms): 4 to 7 s each on 16 vCPUs (AMD EPYC, Intel Xeon).", "HSE06 band edges of a bulk crystal in our DFT code, 2 runs (8 to 10 atoms): 8 to 9 s each on 16 vCPUs (AMD EPYC, Intel Xeon).", "r²SCAN+rVV10 relaxation of a slab in our DFT code, 3 runs (180 to 372 atoms): 84 to 1,160 s each on 16 vCPUs (AMD EPYC).", "r²SCAN+rVV10 single point of a slab in our DFT code, 3 runs (180 to 372 atoms): 43 to 253 s each on 16 vCPUs (AMD EPYC)."]}